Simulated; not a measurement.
{"film": "amorphous In–Ga–Zn oxide (In:Ga:Zn = 2:3:1)", "defect": "one added O", "series": "Added O atoms in amorphous In–Ga–Zn oxide (In:Ga:Zn = 2:3:1), from site to site", "method": "Plane-wave PAW DFT in our DFT code, at the one k-point (¼, ¼, ¼) and at the film's own fixed lattice. r²SCAN found the structures, with the middle of a smooth cutoff at 330 eV in the searches and then at 540 eV. HSE06, DD-PBE0 and HISS are single points at those structures, at 510 eV. DD-PBE0 has 1/ε∞ = 0.282 of exact exchange, by the film's calculated ε∞, and HISS is a double range-separated hybrid. An even number of electrons was relaxed without spin, and then tested for a lower magnetic state in r²SCAN, but in the hybrids only at a peroxide's saddles with a narrow gap. \"HSE06, relaxed\" is no single point, but has each structure converged again in HSE06. At each charge DFT relaxed starting structures about the site. Where a first round of those gave a form of the wanted sort, with an even number of electrons, a learned potential proposed more. The lowest form of that sort was taken, which needn't be the lowest in the cell. Where hops were searched, it then settled, step by step, into any lower minimum that it reaches with its charge kept, either over less than 0.2 eV or, if that minimum is no hop away, by a way no higher than its lowest hop. The film wasn't annealed about it. At −2 the added O is an oxide ion like the rest, and is taken to be the one that is left over when all O are matched to the perfect film's sites by the least movement. At 0 two O are bonded, as a peroxide. The first starts lay within about 3.5 Å of the chosen O, and were followed wherever they relaxed to. The charge −1, which has one hole within 4.2 Å of the added O, was searched from their forms. A single hole counts as trapped if two atoms have at least 0.45 of its spin in r²SCAN, by Hirshfeld's moments. r²SCAN tends to spread a hole, and to distort the film too little about it. It may find none where a hybrid would, and the hybrids' single points may bind one too weakly. That, or a missed form, would make the correlation energy U too low. So a hole was also relaxed in HSE06 directly, with the metals pushed back from one O near the defect, and the spin set there. It began from r²SCAN's lowest minimum, or from the form with no hole, and r²SCAN's starts may include its result. In \"HSE06, relaxed\", levels and comparisons between sites take the lower of the two forms, unless that hole went over 4.2 Å away. Where it's over 0.1 eV the lower, those comparisons leave out the other methods' values that involve this charge, as a film's means always do. They leave out those values in every method where HSE06's hole didn't stay at the defect, and r²SCAN's lies over 0.2 eV above one that spread or went elsewhere. A hop moves the defect by over 1.5 Å, or changes which anions are bonded to each other. It keeps its charge all the way, and in r²SCAN has a barrier back of at least 0.15 eV. Ways on which the charge leaves for a band weren't aimed at, and don't count. An oxide ion often moves by pushing on the next, so any O within 3 Å of it may make that move. But where the spare's own place moves no more than 1.5 Å, it's called a rearrangement, and isn't ranked among the ion's hops. A peroxide's paths were searched without spin, so a lower one on which its two holes part would be missed. A hop's barrier is r²SCAN's highest saddle over the start, with no zero-point energy or correction for images. Where it has several, those within 0.1 eV of that one were tested too, and some lower ones, as where its prefactor is large. So was every saddle at which a peroxide's bond is over 1.6 Å long, or shared with a third O, as the hybrids raise those. Its rate adds the waiting time over any of them that lengthens the wait by a quarter or more in some method. An untested one may still be the slowest. A rate is along that one way, and counts no time in any minimum but the start. A hop's end may fall further. A single hop may be undone, so these aren't the activation energies of diffusion. Climbing-image nudged elastic bands (NEBs) ran towards the likeliest neighbouring minima. A saddle was sought at each hump, and any that converged was relaxed down both sides, until saddles, or NEBs with no hump, joined the two ends, or a few rounds had run. The lowest hops found are given, with each sort of end in turn. Rates are from harmonic transition-state theory with quantum modes and no thermal expansion, times Skodje and Truhlar's tunnelling factor for a parabolic barrier. A prefactor is one saddle's rate divided by exp(−barrier/kT), so it includes the zero-point energy, which the barrier leaves out. Every method's rate has r²SCAN's prefactor, in which any other mode within 15 cm⁻¹ of zero counts as 15. The modes are the whole cell's, at the lower cutoff. Structures and charges are r²SCAN's. A way that was still unjoined after a few rounds of NEBs was dropped, unless those put it under every joined hop, in which case more were run. In, Ga and Zn count as bonded to O, F or N within 2.65, 2.35 and 2.5 Å, and to Cl within 0.35 more. Two anions are bonded within 2.1 Å, or 2.3 with Cl. A metal's count of O leaves out an added O₂. Its bond to O is broken or made if it passes that length by 0.15 Å on both sides.", "film's_making": "The film is modelled by 8 cubic, periodic and stoichiometric cells of 174 atoms, with no surface and no hydrogen of their own. A learned potential cooled each from a melt, at 10 K/ps from 1,900 to 700 K, at no pressure. r²SCAN relaxed the cells to zero pressure, though a cube keeps a shear stress of about 1 GPa, and aged them: it put a vacancy (neutral, and +2) or a proton at each O, or a hydride beside each metal atom, relaxed, undid that and relaxed again, and kept any form that was over 0.04 eV lower with no O–O or metal–metal bond. A wider search can still find lower ones. A sputtered or ALD film isn't made so, and its structure may differ.", "known_errors": "At 14 sites of seven such defects in two compositions, r²SCAN's search was repeated with about twice the starts and paths. Two, of F and Cl in an O's place, found lower starts and hadn't ended. Of the others' 14 lowest barriers, eight stayed within 0.05 eV, and six fell, by 3 to 23%, so a lower hop is often missed. Converged again in cells four times as large, in r²SCAN at the lower cutoff, 13 barriers moved by 0.06 eV (root mean square; 4% of their mean), and one of them by about 20%. Another, which moves 26 atoms, didn't converge there. At the same structures, 94 r²SCAN barriers, none of them O₂'s, differed in VASP by 0.05 eV (root mean square; 4% of their mean), and the oxide ion's by 9%. Against the RPA at the same structures, 131 barriers of F, Cl, N₂ and the oxide ion differed by 8% in r²SCAN, 4% in HSE06, 5% in DD-PBE0 and 14% in HISS (root mean squares, over their mean of 1.3 eV). But 31 of a peroxide were on average 5% under the RPA's in r²SCAN, and 28% over it in HSE06, 33% in DD-PBE0 and 55% in HISS. These defects' prefactors weren't tested, and nor was the harmonic approximation.", "lab_check": "We know of no measured barrier or rate that is surely this defect's, so these values are unchecked.", "cell": {"atoms": "In24 Ga36 Zn12 O102", "side_Å": 13.13, "film's_density_g/cm³": 5.81}, "site": "cell 6, site 72, an O that was chosen at random, apart from its cell's others", "charges": [{"charge": "−2", "start": {"it_is": "an oxide ion", "its_anions": [{"atom": "O", "its_metals_(and_how_many_O_each_has)": "Ga at 1.92 Å (5 O), Zn at 1.93 Å (5 O), In at 2.14 Å (6 O)", "Bader_charge_e": -1.3}]}, "other_charges'_lowest_forms,_with_electrons_at_the_conduction_edge": {"0": {"away_Å": 5.0, "over_this_start,_with_that_move_but_no_barrier_eV": {"r²SCAN": 1.96, "HSE06": 2.16, "DD-PBE0": 2.99, "HISS": 2.79, "HSE06, relaxed": 2.25}}, "−1": {"away_Å": 0.2, "over_this_start,_with_that_move_but_no_barrier_eV": {"r²SCAN": 1.29, "HSE06": 1.6, "DD-PBE0": 2.02, "HISS": 1.96, "HSE06, relaxed": 1.62}}}, "search": "43 relaxations at neighbouring places, 25 NEBs and 25 saddles, some of which may be the same", "hops": [{"hop": "the spare oxide ion moves on", "the_spare's_place_moves,_whichever_O_takes_it,_by_Å": 5.31, "saddles_on_the_way": 2, "film's_change": {"furthest_move": "O by 2.63 Å", "move_over_0.5_Å": "5 O and 2 Zn", "bonds_broken": "3 In–O, 3 Ga–O and 4 Zn–O", "bonds_made": "5 In–O, 5 Ga–O and 2 Zn–O"}, "saddle": {"its_unstable_mode_moves_most": "O", "moving_O's_metals": "In at 1.98 Å (5 O), In at 2.01 Å (5 O)", "atoms_within_3.5_Å_of_the_moving_O_xyz": "O 0.00 0.00 0.00; In 0.95 0.98 -1.43; In -1.39 -1.44 -0.05; Zn 1.94 -1.85 0.11; O 1.73 2.08 0.34; O 0.36 -2.50 1.09; O 0.90 0.08 2.62; Ga -0.89 0.87 2.65; O -1.92 -0.73 2.09; Zn -2.17 1.41 -1.39; O 1.84 -1.49 -1.76; O -2.45 -0.44 -1.58; Ga 2.28 0.91 1.66; O -1.11 2.48 1.63; O -0.59 2.14 -2.30; O 3.22 -0.34 0.61; Ga 1.03 -1.80 2.70", "imaginary_wavenumber_cm⁻¹": 121}, "end": {"it_is": "an oxide ion", "its_anions": [{"atom": "O", "its_metals_(and_how_many_O_each_has)": "Ga at 1.86 Å (4 O), Ga at 1.96 Å (5 O), Zn at 2.09 Å (5 O), In at 2.09 Å (6 O)", "Bader_charge_e": -1.31}]}, "end_over_the_start_eV": {"r²SCAN": -0.14, "HSE06": -0.15, "DD-PBE0": -0.14, "HISS": -0.08, "HSE06, relaxed": -0.12}, "barrier_eV": {"r²SCAN": 0.97, "HSE06": 1.0, "DD-PBE0": 1.02, "HISS": 1.14, "HSE06, relaxed": 1.0}, "barrier's_range_across_methods": {"eV": 0.18, "percent_of_their_mean": 17}, "repeats": [{"method": "Exact exchange with RPA correlation in our DFT code, on r²SCAN's orbitals, with a screening cutoff of 200 eV and at the same k-point and structures. The program warns of so coarse a mesh, but in one InGaZnO₄ cell a 2×2×2 one moved a level and two barriers of vacancies or H by under 0.01 eV (about 1% of a barrier).", "barrier_eV": 0.97}], "zero-point_change_eV": -0.03, "rates": {"100 °C": {"prefactor_THz": 23.0, "log10_of_the_rate_per_second": {"r²SCAN": 0.3, "HSE06": -0.1, "DD-PBE0": -0.5, "HISS": -2.1, "HSE06, relaxed": -0.2}, "range_in_decades": 2.4}, "250 °C": {"prefactor_THz": 21.0, "log10_of_the_rate_per_second": {"r²SCAN": 4.0, "HSE06": 3.7, "DD-PBE0": 3.5, "HISS": 2.3, "HSE06, relaxed": 3.7}, "range_in_decades": 1.7}, "400 °C": {"prefactor_THz": 20.0, "log10_of_the_rate_per_second": {"r²SCAN": 6.1, "HSE06": 5.8, "DD-PBE0": 5.6, "HISS": 4.7, "HSE06, relaxed": 5.8}, "range_in_decades": 1.3}}}, {"hop": "the spare oxide ion moves on", "the_spare's_place_moves,_whichever_O_takes_it,_by_Å": 1.8, "saddles_on_the_way": 1, "film's_change": {"furthest_move": "O by 1.80 Å", "move_over_0.5_Å": "10 O, 2 Zn, 3 In and 2 Ga", "bonds_broken": "6 In–O, 2 Ga–O and 5 Zn–O", "bonds_made": "5 In–O, 3 Ga–O and 1 Zn–O"}, "saddle": {"its_unstable_mode_moves_most": "O", "moving_O's_metals": "Ga at 2.00 Å (5 O), In at 2.21 Å (5 O), Zn at 2.39 Å (5 O), In at 2.44 Å (5 O)", "atoms_within_3.5_Å_of_the_moving_O_xyz": "O 0.00 0.00 0.00; Ga 0.65 -0.41 -1.85; In 1.50 -0.60 1.52; Zn 0.93 2.20 0.19; In -2.31 -0.57 0.55; O 1.95 -1.45 -0.97; O -0.96 0.31 -2.50; O -2.43 1.34 -0.26; O 2.25 1.25 1.23; O -1.28 -1.25 2.23; Ga -1.68 1.82 -1.86; O 1.19 -2.69 1.43; O -0.20 2.92 -1.63; O 1.86 0.79 -2.73", "imaginary_wavenumber_cm⁻¹": 97}, "end": {"it_is": "an oxide ion", "its_anions": [{"atom": "O", "its_metals_(and_how_many_O_each_has)": "Ga at 1.92 Å (5 O), In at 2.13 Å (5 O), In at 2.14 Å (5 O)", "Bader_charge_e": -1.31}]}, "end_over_the_start_eV": {"r²SCAN": 0.92, "HSE06": 0.86, "DD-PBE0": 0.88, "HISS": 0.85, "HSE06, relaxed": 0.86}, "barrier_eV": {"r²SCAN": 1.13, "HSE06": 1.27, "DD-PBE0": 1.33, "HISS": 1.51, "HSE06, relaxed": 1.27}, "barrier's_range_across_methods": {"eV": 0.38, "percent_of_their_mean": 29}, "zero-point_change_eV": -0.07, "rates": {"100 °C": {"prefactor_THz": 660.0, "log10_of_the_rate_per_second": {"r²SCAN": -0.4, "HSE06": -2.3, "DD-PBE0": -3.1, "HISS": -5.6, "HSE06, relaxed": -2.4}, "range_in_decades": 5.2}, "250 °C": {"prefactor_THz": 520.0, "log10_of_the_rate_per_second": {"r²SCAN": 3.8, "HSE06": 2.5, "DD-PBE0": 1.9, "HISS": 0.1, "HSE06, relaxed": 2.4}, "range_in_decades": 3.7}, "400 °C": {"prefactor_THz": 460.0, "log10_of_the_rate_per_second": {"r²SCAN": 6.2, "HSE06": 5.2, "DD-PBE0": 4.7, "HISS": 3.3, "HSE06, relaxed": 5.1}, "range_in_decades": 2.9}}, "notes": ["Much of the cell rearranges on the way, so its barrier and prefactor may depend strongly on the cell's size."]}], "barriers_of_the_other_hops_that_were_found,_in_r²SCAN_at_the_lower_cutoff_eV": [1.51, 1.79, 1.88], "notes": ["While its hops were searched, it settled 0.13 eV under the first search's lowest form, in r²SCAN, and they start from there.", "r²SCAN's search also met a minimum 0.17 eV under the start, with the defect 5.2 Å away and 12 of the atoms moved by over 0.5 Å."]}, {"charge": "0", "start": {"it_is": "a peroxide ion", "bonds": ["O–O at 1.455 Å"], "its_anions": [{"atom": "O", "its_metals_(and_how_many_O_each_has)": "In at 2.12 Å (6 O), In at 2.13 Å (6 O)", "Bader_charge_e": -0.68}, {"atom": "O", "its_metals_(and_how_many_O_each_has)": "Ga at 1.90 Å (4 O), In at 2.32 Å (6 O)", "Bader_charge_e": -0.69}]}, "other_charges'_lowest_forms,_with_electrons_at_the_conduction_edge": {"−1": {"away_Å": 5.1, "over_this_start,_with_that_move_but_no_barrier_eV": {"r²SCAN": -0.67, "HSE06": -0.56, "DD-PBE0": -0.97, "HISS": -0.83, "HSE06, relaxed": -0.63}}, "−2": {"away_Å": 5.0, "over_this_start,_with_that_move_but_no_barrier_eV": {"r²SCAN": -1.96, "HSE06": -2.16, "DD-PBE0": -2.99, "HISS": -2.79, "HSE06, relaxed": -2.25}}}, "search": "40 relaxations at neighbouring places, 34 NEBs and 42 saddles, some of which may be the same", "hops": [{"hop": "the O–O bond passes to another pair of O", "saddles_on_the_way": 1, "film's_change": {"furthest_move": "O by 2.19 Å", "move_over_0.5_Å": "2 O", "bonds_broken": "1 In–O and 1 Ga–O", "bonds_made": "1 Ga–O and 1 Zn–O"}, "saddle": {"its_unstable_mode_moves_most": "O", "bonds": ["O–O at 1.912 Å", "O–O at 1.972 Å"], "its_anions": [{"atom": "O", "its_metals_(and_how_many_O_each_has)": "Ga at 1.88 Å (4 O), In at 2.22 Å (6 O), In at 2.23 Å (6 O)", "Bader_charge_e": -1.05}, {"atom": "O", "its_metals_(and_how_many_O_each_has)": "Ga at 1.86 Å (4 O), In at 2.22 Å (6 O), In at 2.36 Å (6 O)", "Bader_charge_e": -1.05}, {"atom": "O", "its_metals_(and_how_many_O_each_has)": "In at 2.13 Å (6 O)", "Bader_charge_e": -0.63}], "moving_O's_metals": "In at 2.13 Å (6 O)", "atoms_within_3.5_Å_of_the_moving_O_xyz": "O 0.00 0.00 0.00; O -0.62 -1.46 1.07; O 0.40 1.33 -1.40; In -1.47 -0.11 -1.53; Ga 1.08 -2.24 0.84; In 2.45 0.60 -0.95; O -2.57 0.88 -0.08; Ga 0.91 1.46 2.16; O 2.45 -1.31 -0.02; O 1.82 2.05 0.68; O -0.17 -1.50 -2.55; O -0.94 1.45 2.41; O 1.22 -0.23 2.72; Ga -1.85 2.17 1.00; Ga 0.63 2.97 -0.55; In -0.80 -0.77 3.17; Zn 1.63 -2.27 -2.00", "imaginary_wavenumber_cm⁻¹": 340}, "end": {"it_is": "a peroxide ion", "bonds": ["O–O at 1.492 Å"], "its_anions": [{"atom": "O", "its_metals_(and_how_many_O_each_has)": "Ga at 1.91 Å (4 O), In at 2.24 Å (6 O)", "Bader_charge_e": -0.7}, {"atom": "O", "its_metals_(and_how_many_O_each_has)": "In at 2.17 Å (5 O), Ga at 2.24 Å (5 O)", "Bader_charge_e": -0.72}]}, "end_over_the_start_eV": {"r²SCAN": 0.27, "HSE06": 0.4, "DD-PBE0": 0.43, "HISS": 0.61, "HSE06, relaxed": 0.37}, "barrier_eV": {"r²SCAN": 1.2, "HSE06": 1.59, "DD-PBE0": 1.67, "HISS": 1.95, "HSE06, relaxed": 1.59}, "barrier's_range_across_methods": {"eV": 0.75, "percent_of_their_mean": 47}, "repeats": [{"method": "Exact exchange with RPA correlation in our DFT code, on r²SCAN's orbitals, with a screening cutoff of 200 eV and at the same k-point and structures. The program warns of so coarse a mesh, but in one InGaZnO₄ cell a 2×2×2 one moved a level and two barriers of vacancies or H by under 0.01 eV (about 1% of a barrier).", "barrier_eV": 1.2}], "zero-point_change_eV": -0.05, "rates": {"100 °C": {"prefactor_THz": 22.0, "log10_of_the_rate_per_second": {"r²SCAN": -2.9, "HSE06": -8.2, "DD-PBE0": -9.2, "HISS": -13.0, "HSE06, relaxed": -8.1}, "range_in_decades": 10.2}, "250 °C": {"prefactor_THz": 16.0, "log10_of_the_rate_per_second": {"r²SCAN": 1.7, "HSE06": -2.1, "DD-PBE0": -2.9, "HISS": -5.6, "HSE06, relaxed": -2.1}, "range_in_decades": 7.3}, "400 °C": {"prefactor_THz": 14.0, "log10_of_the_rate_per_second": {"r²SCAN": 4.2, "HSE06": 1.2, "DD-PBE0": 0.7, "HISS": -1.5, "HSE06, relaxed": 1.3}, "range_in_decades": 5.6}}}], "barriers_of_the_other_hops_that_were_found,_in_r²SCAN_at_the_lower_cutoff_eV": [1.46, 1.67, 1.75, 1.89, 1.96, 2.12], "notes": ["While its hops were searched, it settled 0.13 eV under the first search's lowest form, in r²SCAN, and they start from there.", "r²SCAN's search also met a minimum 0.25 eV under the start, with the defect 3.4 Å away and 8 of the atoms moved by over 0.5 Å.", "In r²SCAN, HSE06, DD-PBE0, HISS and relaxed HSE06, another charge's lowest form lies under the top of every hop that was found, so it may sooner change its charge in a film that has free electrons. Doing so in place may take more."]}], "note_on_the_runs": "A run of rough relaxations has up to four, with the time of all and the steps of the longest.", "run_times": ["rough r²SCAN relaxations of a search, in our DFT code, 29 runs (175 atoms): 420 to 2,497 s each on 4 vCPUs (AMD EPYC, AMD EPYC 9755, Intel Xeon).", "rough r²SCAN bands, with their saddles and descents, in our DFT code, 59 runs (175 atoms): 284 to 5,848 s each on 4 vCPUs (AMD EPYC, AMD EPYC 9755, Intel Xeon).", "r²SCAN saddle search and single point, in our DFT code, 3 runs (175 atoms): 310 to 558 s each on 8 vCPUs (AMD EPYC 9755).", "single points in HSE06, DD-PBE0, HISS, with the search for lower states, in our DFT code, 6 runs (175 atoms): 40 to 46 s each on one H100.", "HSE06 saddle search and single point, in our DFT code, 3 runs (175 atoms): 30 to 39 s each on one H100.", "r²SCAN relaxation and single point, in our DFT code, 3 runs (175 atoms): 287 to 1,490 s each on 8 vCPUs (AMD EPYC 9755, Intel Xeon).", "HSE06 relaxation and single point, in our DFT code, 3 runs (175 atoms): 23 to 25 s each on one H100.", "the whole cell's rough r²SCAN force constants, by finite differences, in our DFT code, 5 runs (175 atoms): 187 to 272 s each on one H100.", "single point with r²SCAN, then the RPA, in our DFT code, 4 runs (175 atoms): 297 to 303 s each on one H100."]}